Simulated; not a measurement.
{"formula": "Ba3In2(AsO4)4", "space_group": "P2_1/c", "property": "Bader charges", "method": {"name": "r²SCAN, with Bader's analysis of the density", "program": "our DFT code", "known_error": "In our tests on over 100 crystals, our DFT code's and VASP's mean charges of an element differed by 0.01 e in the median, and by about 0.3 e at most, in perchlorates, where our DFT code's match a calculation with all the electrons."}, "notes": ["Sites are numbered by element in the order of the structure's list, and are given only where an element's atoms differ by 0.05 e or more.", "A Bader charge is not an oxidation state: in a salt it's usually smaller, and in an alloy it also counts how the atoms share the space.", "Our own script averages the atoms' charges, and gives any maximum of the density on a bond between two like atoms of a non-metal or metalloid to those atoms.", "The remaining notes are on the crystal's structure and ground state.", "The gap in r²SCAN is typically 20 to 30% too narrow, by our tests."], "values": {"mean_charges_e": {"Ba": 1.68, "In": 2.07, "As": 2.8, "O": -1.28}, "charges_of_unlike_sites_e": {"O1": -1.3, "O2": -1.27, "O3": -1.27, "O4": -1.25, "O5": -1.28, "O6": -1.28, "O7": -1.27, "O8": -1.27}, "mean_basin_volumes_Å3": {"Ba": 24.9, "In": 11.7, "As": 7.7, "O": 15.4}}, "structure": {"cell": {"a": 8.748, "b": 9.986, "c": 9.39, "beta": 113.65}, "sites": [["Ba", "2a", 0, 0, 0], ["Ba", "4e", 0.267, 0.1885, 0.4246], ["In", "4e", 0.2613, 0.6259, 0.2628], ["As", "4e", 0.0541, 0.6294, 0.8704], ["As", "4e", 0.4166, 0.593, 0.6758], ["O", "4e", 0.0281, 0.5191, 0.2182], ["O", "4e", 0.0862, 0.2266, 0.5998], ["O", "4e", 0.0942, 0.7039, 0.7259], ["O", "4e", 0.2238, 0.5793, 0.0272], ["O", "4e", 0.2767, 0.638, 0.4972], ["O", "4e", 0.3339, 0.0381, 0.2298], ["O", "4e", 0.3955, 0.0607, 0.83], ["O", "4e", 0.4533, 0.7257, 0.8001]], "relaxed_in": "r²SCAN", "starting_structure": "a guess, made by putting other elements into another crystal's structure, and relaxing or resizing it with learned potentials"}, "ground_state": {"method": "r²SCAN", "program": "our DFT code", "energy_above_hull_meV_per_atom": 0, "magnetic_order": "none"}, "run_times": {"this_property": ["Our DFT code, r²SCAN single point with Bader charges (50 atoms, 56 k-points): 38 s on 16 vCPUs (AMD EPYC)."]}}